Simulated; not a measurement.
{"formula": "V12Pt3Al", "space_group": "Pmmm", "property": "orbital make-up of the electronic states", "method": {"name": "r²SCAN, with Löwdin's projections of the states", "program": "our DFT code", "known_error": "In our tests on 61 crystals, our DFT code and VASP agreed within 0.05 eV on a centre and 1 point on a share nine times in ten, but another choice of orbitals often changes a share by 10 to 60% of itself, and typically moves a centre by 0.1 eV, or by 0.3 for an early metal's d and 0.7 for a metal's p."}, "notes": ["Our DFT code projects the states on free atoms' orbitals, made orthogonal by Löwdin's method, and our own script averages over energy, so counts and shares are approximate.", "A shell's centre is the mean energy of the middle 80% of its filled states, over all its element's atoms, and its marks are the means around their 10% and 90% points. Its count includes its share of the bonds, so a formally empty shell has one too.", "Energies are from the Fermi level, and states are counted down to −12 eV, or −17 for V 3d and Al 3p. A shell may have gaps between its marks, so its centre is a mean and needn't be a level. Weight in a distant band can pull a mark far out, and the centre too.", "Densities of states are of both spins, and are converged to about 5%, except beside narrow peaks and in dips. Those at the Fermi level are averaged over about 0.1 eV, so beside a steep edge they take in its tail.", "The rest of the states lies in shells that aren't named, such as most elements' outer s, or in no orbital, as between the atoms. Most metals' empty p shells aren't projected on, so their neighbours' counts and shares take in part of that weight.", "These states are calculated without spin–orbit coupling, which would split Pt 5d."], "caution": "The crystal's structure or ground state is in some doubt; see the notes after the results.", "values": {"filled_shells": {"V 3d": {"electrons_per_atom": 4.0, "centre_eV": -1.77, "lower_mark_eV": -4.7, "upper_mark_eV": -0.5}, "Pt 5d": {"electrons_per_atom": 8.7, "centre_eV": -4.96, "lower_mark_eV": -5.6, "upper_mark_eV": -3.2}, "Al 3p": {"electrons_per_atom": 2.6, "centre_eV": -2.89, "lower_mark_eV": -5.2, "upper_mark_eV": -1.3}}, "states_at_the_fermi_level_per_eV_per_atom": 0.96, "mean_states_per_eV_per_atom_in_ranges_from_the_fermi_level": {"−1.5 to 0 eV": 1.08, "−0.3 to 0 eV": 0.76, "0 to 0.3 eV": 1.26, "0 to 1.5 eV": 1.04}, "shares_at_the_fermi_level_percent": {"V 3d": 84, "Pt 5d": 6, "Al 3p": 1, "the rest": 9}, "states_at_the_fermi_level_per_eV_per_atom_of_its_element": {"V 3d": 1.08, "Pt 5d": 0.3, "Al 3p": 0.14}}, "structure": {"cell": {"a": 4.769, "b": 4.782, "c": 9.579}, "sites": [["V", "2i", 0.2498, 0, 0], ["V", "2j", 0.2515, 0, 0.5], ["V", "2r", 0, 0.5, 0.1211], ["V", "2r", 0, 0.5, 0.3699], ["V", "4v", 0.5, 0.2491, 0.2525], ["Pt", "1f", 0.5, 0.5, 0], ["Pt", "2q", 0, 0, 0.2485], ["Al", "1h", 0.5, 0.5, 0.5]], "relaxed_in": "r²SCAN", "starting_structure": "a guess, made by putting other elements into another crystal's structure, and relaxing or resizing it with learned potentials"}, "ground_state": {"method": "r²SCAN", "program": "our DFT code", "energy_above_hull_meV_per_atom": 22, "magnetic_order": "antiferromagnetic", "kind_of_order_is_decided_in_this_method": false}, "notes_on_the_results": {"notes": ["Within 1.5 eV of the Fermi level the density of states, per eV and atom and averaged over about 0.1 eV, is highest (1.84) at the lower end of that range. Within 1.5 eV of the Fermi level it is lowest (0.62) at +1.00 eV.", "The remaining notes are on the crystal's structure and ground state.", "The magnetic order is undecided, since the lowest states are too close to rank with confidence. DFT often gives a metal weak moments that the real one lacks, so this one's may not be real."]}, "run_times": {"this_property": ["Our DFT code, r²SCAN single point with density of states (16 atoms, 256 k-points, 1,372-point k-mesh for the density of states, spin-polarised): 11 min on 16 vCPUs (AMD EPYC)."]}}